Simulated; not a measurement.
{"material": "Fm-3m Cs₂GeF₆(111) on P4₂/nmc ZrO₂(101)", "family": "junctions of semiconductors and insulators", "design": {"substrate": "ZrO2 P4_2/nmc", "film": "Cs2GeF6", "fit": 1}, "method": "One abrupt interface between two stoichiometric slabs in vacuum, at 0 K, with the film strained to the substrate. Each crystal was relaxed beforehand in r²SCAN+rVV10 in VASP. The learned potential PET-MAD ranked its faces and endings, and with D3 chose the arrangement, and but for a ferromagnet set the film's thinning and inner displacements and each slab's far face, which DFT holds as they are. r²SCAN+rVV10 in our DFT code (PAW, 480 eV, dipole correction) relaxed up to 6 Å on each side of the interface, and the same atoms of each slab alone, for up to three pairs of endings. The values are those of the pair with the highest work of separation less what its two cuts cost in the potential. Band edges are those of the unstrained bulk crystals in HSE06, plus any spin–orbit shift from r²SCAN in VASP, lined up by the atoms' potentials in each slab's middle, and followed to the interface along any field there.", "check_against_measurements": {"summary": "The valence offsets were compared with published measurements on 103 pairs, whatever face was measured, and the conduction offsets on 40, many of them derived from measured gaps. They were 0.91 and 0.93 eV off (root mean square). Half of the valence offsets were within 0.38 eV, but 19 missed by over 1 eV, and the worst by 3.9 eV. Sorted afterwards, those with a face that is said to be made neutral by a partly filled plane, or with a warning of a field, did no better than predicting no change, and those with a gap of over 6 eV were about 1.2 eV off. The work and the dipole are unchecked. About a fifth of the library was added after this comparison: most of its magnets, ordered alloys and semimetals, every crystal of over 24 atoms, and those with Pr, Nd or a noble gas.", "properties": {"valence offset": {"bar": "missed, with a mean error in a change of 0.92 eV, against a bar of 0.35 and 1.76 for predicting no change", "least_change_taken_as_resolved": "0.95 eV"}, "conduction offset": {"bar": "missed, with a mean error in a change of 0.70 eV, against a bar of 0.35 and 1.42 for predicting no change", "least_change_taken_as_resolved": "0.95 eV"}}}, "known_limit": "Our DFT code often warns that a k-mesh, which is shifted off Γ, lacks the crystal's symmetry. For 107 bulk crystals with that warning, the HSE06 gaps were within 0.1 eV of VASP's. Its effect on the slabs is untested.", "warnings": ["Nothing tests whether the two crystals would react, or whether this interface could be grown. Other faces, endings or oxygen contents can give very different values."], "substrate": {"formula": "ZrO2", "space_group": "P4_2/nmc", "lattice_lengths_A": [3.596, 3.596, 5.201], "face": "(101)", "cells_in_the_ending": 1, "outer_planes_before_relaxing": "O₂, Zr₂ at 0.9 Å, O₂ at 1.6 Å, O₂ at 3.1 Å", "hse06_gap_eV": 5.69, "spin_orbit_coupling_included": true, "bare_ionisation_energy_eV": 8.26, "bare_electron_affinity_eV": 2.57}, "film": {"formula": "Cs2GeF6", "space_group": "Fm-3m", "lattice_lengths_A": [8.836, 8.836, 8.836], "face": "(111)", "cells_in_the_ending": 1, "outer_planes_before_relaxing": "CsF₃, Ge at 1.3 Å, CsF₃ at 2.4 Å", "hse06_gap_eV": 8.79, "spin_orbit_coupling_included": true, "bare_ionisation_energy_eV": 9.54, "bare_electron_affinity_eV": 0.75}, "fit": "2 cells of Cs₂GeF₆(111) on 3 of ZrO₂(101), with [10-1] along [10-1], in 68.2 Å² and 198 atoms; the film is strained by +1.2% and −0.3% in the plane and −0.1% along its normal", "values": {"valence_offset_eV": -1.73, "conduction_offset_eV": 1.37, "work_of_separation_J_per_m2": 0.25, "shortest_distance_across_A": 3.02, "interface_dipole_eV": -0.46, "alignment": "straddling (type I), with the lower conduction edge in ZrO₂ and the higher valence edge in ZrO₂"}, "standard_errors": {}, "definitions": {"valence_offset_eV": "The film's valence edge less the substrate's.", "conduction_offset_eV": "The film's conduction edge less the substrate's.", "work_of_separation_J_per_m2": "The energy to part the interface into two relaxed slabs, with the film still strained.", "shortest_distance_across_A": "The shortest distance between an atom of the substrate and one of the film.", "interface_dipole_eV": "How far joining raises the film's levels against the substrate's, from where a common vacuum level puts them."}, "search": ["the learned potential PET-MAD, with D3's dispersion, relaxed 32 placings, and has a work of separation of 0.26 J/m² for this one", "ZrO₂ ends, before relaxing and in one cell of its face, in O₂, Zr₂ at 0.9 Å, O₂ at 1.6 Å, O₂ at 3.1 Å", "Cs₂GeF₆ ends, before relaxing and in one cell of its face, in CsF₃, Ge at 1.3 Å, CsF₃ at 2.4 Å"], "other_endings": [], "bonding": "shortest distance across 3.02 Å (F–O, the film's atom first); contacts within 1.17 times their covalent radii and 0.7 Å of both atoms' shortest: Cs–O 7.3 per nm² at 3.16–3.61 Å", "structure": {"cell_A": [[0.0, 6.323, 0.0], [-10.788, 0.0, 0.0], [0.0, 0.0, 53.76]], "symbols": "O O Zr Zr O O O O Zr Zr O O O O Zr Zr O O O O Zr Zr O O O O Zr Zr O O O O Zr Zr O O O O Zr Zr O O O O Zr Zr O O O O Zr Zr O O O O Zr Zr O O O O Zr Zr O O O O Zr Zr O O O O Zr Zr O O O O Zr Zr O O O O Zr Zr O O O O Zr Zr O O O O Zr Zr O O O O Zr Zr O O O O Zr Zr O O O O Zr Zr O O O O Zr Zr O O Cs F F F Ge F F F Cs Cs F F F Ge F F F Cs Cs F F F Ge F F F Cs Cs F F F Ge F F F Cs Cs F F F Ge F F F Cs Cs F F F Ge F F F Cs Cs F F F Ge F F F Cs Cs F F F Ge F F F Cs", "substrate_atoms": 126, "positions_from_the_learned_potential_A": [[-5.41, 5.76, 7.0], [-7.19, 2.26, 7.22], [-7.17, 4.58, 7.95], [-5.4, 1.31, 7.83], [-5.39, 3.7, 8.52], [-7.2, 0.11, 8.78], [-5.4, 1.54, 9.92], [-7.19, 4.3, 10.18], [-7.19, 0.29, 10.83], [-5.39, 3.41, 10.78], [-5.39, 5.74, 11.4], [-7.19, 2.17, 11.68], [-5.39, 3.61, 12.87], [-7.19, 0.02, 13.16], [-7.19, 2.33, 13.75], [-5.39, 5.49, 13.75], [-5.39, 1.47, 14.34], [-7.19, 4.21, 14.64], [-5.39, 5.66, 15.82], [-7.19, 2.07, 16.12], [-7.19, 4.37, 16.71], [-5.39, 1.21, 16.71], [-5.39, 3.52, 17.3], [-7.19, 6.25, 17.6], [-5.39, 1.38, 18.78], [-7.19, 4.11, 19.08], [-7.19, 0.09, 19.67], [-5.39, 3.26, 19.67], [-5.39, 5.56, 20.26], [-7.19, 1.97, 20.56], [-5.38, 3.42, 21.74], [-7.18, 6.16, 22.03], [-7.18, 2.15, 22.65], [-5.39, 5.29, 22.62], [-5.38, 1.3, 23.24], [-7.19, 4.02, 23.51], [-5.48, 5.5, 24.7], [-7.18, 1.86, 24.96], [-7.22, 4.23, 25.59], [-5.28, 1.09, 25.44], [-5.34, 3.28, 26.19], [-7.47, 6.05, 26.48], [-1.82, 5.76, 7.0], [-3.59, 2.26, 7.22], [-3.58, 4.58, 7.95], [-1.8, 1.31, 7.83], [-1.79, 3.7, 8.52], [-3.6, 0.11, 8.78], [-1.8, 1.54, 9.92], [-3.59, 4.3, 10.18], [-3.59, 0.29, 10.83], [-1.8, 3.41, 10.78], [-1.8, 5.74, 11.4], [-3.6, 2.17, 11.68], [-1.8, 3.61, 12.87], [-3.6, 0.02, 13.16], [-3.6, 2.33, 13.75], [-1.8, 5.49, 13.75], [-1.8, 1.47, 14.34], [-3.6, 4.21, 14.64], [-1.8, 5.66, 15.82], [-3.6, 2.07, 16.12], [-3.6, 4.37, 16.71], [-1.8, 1.21, 16.71], [-1.8, 3.52, 17.3], [-3.6, 6.25, 17.6], [-1.8, 1.38, 18.78], [-3.6, 4.11, 19.08], [-3.6, 0.09, 19.67], [-1.8, 3.26, 19.67], [-1.8, 5.56, 20.26], [-3.6, 1.97, 20.56], [-1.85, 3.42, 21.74], [-3.6, 6.18, 22.03], [-3.57, 2.19, 22.63], [-1.79, 5.31, 22.59], [-1.76, 1.28, 23.22], [-3.64, 4.08, 23.53], [-1.83, 5.48, 24.65], [-3.54, 1.89, 24.84], [-3.6, 4.33, 25.6], [-1.72, 1.03, 25.46], [-1.85, 3.32, 26.19], [-3.65, 6.24, 26.4], [-9.01, 5.76, 7.0], [-10.79, 2.26, 7.22], [-10.77, 4.58, 7.95], [-8.99, 1.31, 7.83], [-8.98, 3.7, 8.52], [-0.01, 0.11, 8.78], [-8.99, 1.54, 9.92], [-10.78, 4.3, 10.18], [-10.79, 0.29, 10.83], [-8.99, 3.41, 10.78], [-8.99, 5.74, 11.4], [-0.0, 2.17, 11.68], [-8.99, 3.61, 12.87], [0.0, 0.02, 13.16], [0.0, 2.33, 13.75], [-8.99, 5.49, 13.75], [-8.99, 1.47, 14.34], [0.0, 4.21, 14.64], [-8.99, 5.66, 15.82], [0.0, 2.07, 16.12], [0.0, 4.37, 16.71], [-8.99, 1.21, 16.71], [-8.99, 3.52, 17.3], [0.0, 6.25, 17.6], [-8.99, 1.38, 18.78], [0.0, 4.11, 19.08], [0.0, 0.09, 19.67], [-8.99, 3.26, 19.67], [-8.99, 5.56, 20.26], [0.0, 1.97, 20.56], [-9.0, 3.4, 21.74], [-10.78, 6.16, 22.01], [-10.75, 2.15, 22.64], [-8.98, 5.29, 22.57], [-8.97, 1.28, 23.25], [-0.06, 4.03, 23.49], [-9.04, 5.43, 24.59], [-10.76, 1.91, 24.94], [-0.01, 4.22, 25.56], [-8.95, 0.93, 25.52], [-9.0, 3.35, 26.23], [-0.01, 6.11, 26.4], [-7.22, 1.97, 46.76], [-10.08, 3.26, 46.57], [-6.92, 5.13, 46.57], [-10.09, 0.68, 46.57], [-0.04, 1.97, 45.55], [-6.18, 3.85, 44.5], [-9.36, 1.96, 44.49], [-6.17, 0.08, 44.5], [-9.04, 5.13, 44.22], [-0.03, 1.97, 41.66], [-8.31, 0.08, 41.45], [-10.5, 5.15, 41.44], [-8.28, 3.85, 41.44], [-9.03, 5.13, 40.39], [-9.75, 3.86, 39.34], [-7.56, 5.11, 39.34], [-9.78, 0.09, 39.34], [-7.24, 1.97, 39.13], [-9.02, 5.13, 36.57], [-6.51, 3.24, 36.35], [-8.7, 1.99, 36.35], [-6.48, 0.69, 36.35], [-7.23, 1.97, 35.3], [-7.95, 0.7, 34.24], [-5.76, 1.95, 34.25], [-7.98, 3.25, 34.25], [-0.05, 1.97, 34.03], [-7.24, 1.97, 31.45], [-10.06, 3.23, 31.18], [-6.9, 5.18, 31.23], [-10.14, 0.7, 31.19], [-0.06, 1.99, 30.12], [-6.23, 3.87, 29.15], [-9.38, 1.92, 29.08], [-6.1, 0.13, 29.15], [-9.05, 5.16, 29.07], [-1.82, 5.13, 46.76], [-4.69, 0.09, 46.57], [-1.53, 1.97, 46.57], [-4.69, 3.84, 46.57], [-5.44, 5.13, 45.55], [-0.78, 0.69, 44.5], [-3.96, 5.13, 44.49], [-0.78, 3.25, 44.5], [-3.65, 1.97, 44.22], [-5.43, 5.13, 41.66], [-2.91, 3.24, 41.45], [-5.11, 1.99, 41.44], [-2.89, 0.69, 41.44], [-3.64, 1.97, 40.39], [-4.36, 0.7, 39.34], [-2.17, 1.95, 39.34], [-4.38, 3.25, 39.34], [-1.85, 5.13, 39.13], [-3.63, 1.97, 36.57], [-1.11, 0.08, 36.35], [-3.31, 5.15, 36.35], [-1.09, 3.85, 36.35], [-1.84, 5.13, 35.3], [-2.56, 3.86, 34.24], [-0.37, 5.11, 34.25], [-2.58, 0.09, 34.25], [-5.44, 5.13, 34.03], [-1.82, 5.14, 31.45], [-4.65, 0.05, 31.23], [-1.51, 2.04, 31.22], [-4.75, 3.83, 31.24], [-5.43, 5.13, 30.16], [-0.88, 0.74, 29.13], [-3.94, 5.04, 29.16], [-0.77, 3.3, 29.11], [-3.66, 1.97, 29.08]], "relaxed_positions_A": [[-5.41, 5.76, 7.0], [-7.19, 2.26, 7.22], [-7.17, 4.58, 7.95], [-5.4, 1.31, 7.83], [-5.39, 3.7, 8.52], [-7.2, 0.11, 8.78], [-5.4, 1.54, 9.92], [-7.19, 4.3, 10.18], [-7.19, 0.29, 10.83], [-5.39, 3.41, 10.78], [-5.39, 5.74, 11.4], [-7.19, 2.17, 11.68], [-5.39, 3.61, 12.87], [-7.19, 0.02, 13.16], [-7.19, 2.33, 13.75], [-5.39, 5.49, 13.75], [-5.39, 1.47, 14.34], [-7.19, 4.21, 14.64], [-5.39, 5.66, 15.82], [-7.19, 2.07, 16.12], [-7.19, 4.37, 16.71], [-5.39, 1.21, 16.71], [-5.39, 3.52, 17.3], [-7.19, 6.25, 17.6], [-5.39, 1.38, 18.78], [-7.19, 4.11, 19.08], [-7.19, 0.09, 19.67], [-5.39, 3.26, 19.67], [-5.39, 5.56, 20.26], [-7.19, 1.97, 20.56], [-5.38, 3.42, 21.74], [-7.18, 6.17, 22.03], [-7.19, 2.15, 22.65], [-5.39, 5.3, 22.63], [-5.38, 1.29, 23.25], [-7.18, 4.02, 23.51], [-5.47, 5.5, 24.71], [-7.18, 1.85, 24.95], [-7.23, 4.24, 25.6], [-5.28, 1.11, 25.44], [-5.34, 3.28, 26.18], [-7.47, 6.04, 26.49], [-1.82, 5.76, 7.0], [-3.59, 2.26, 7.22], [-3.58, 4.58, 7.95], [-1.8, 1.31, 7.83], [-1.79, 3.7, 8.52], [-3.6, 0.11, 8.78], [-1.8, 1.54, 9.92], [-3.59, 4.3, 10.18], [-3.59, 0.29, 10.83], [-1.8, 3.41, 10.78], [-1.8, 5.74, 11.4], [-3.6, 2.17, 11.68], [-1.8, 3.61, 12.87], [-3.6, 0.02, 13.16], [-3.6, 2.33, 13.75], [-1.8, 5.49, 13.75], [-1.8, 1.47, 14.34], [-3.6, 4.21, 14.64], [-1.8, 5.66, 15.82], [-3.6, 2.07, 16.12], [-3.6, 4.37, 16.71], [-1.8, 1.21, 16.71], [-1.8, 3.52, 17.3], [-3.6, 6.25, 17.6], [-1.8, 1.38, 18.78], [-3.6, 4.11, 19.08], [-3.6, 0.09, 19.67], [-1.8, 3.26, 19.67], [-1.8, 5.56, 20.26], [-3.6, 1.97, 20.56], [-1.84, 3.42, 21.74], [-3.6, 6.18, 22.03], [-3.57, 2.2, 22.63], [-1.8, 5.31, 22.6], [-1.76, 1.27, 23.22], [-3.64, 4.09, 23.52], [-1.82, 5.48, 24.66], [-3.54, 1.91, 24.83], [-3.6, 4.34, 25.6], [-1.74, 1.03, 25.47], [-1.85, 3.33, 26.2], [-3.62, 6.25, 26.4], [-9.01, 5.76, 7.0], [-10.79, 2.26, 7.22], [-10.77, 4.58, 7.95], [-8.99, 1.31, 7.83], [-8.98, 3.7, 8.52], [-0.01, 0.11, 8.78], [-8.99, 1.54, 9.92], [-10.78, 4.3, 10.18], [-10.79, 0.29, 10.83], [-8.99, 3.41, 10.78], [-8.99, 5.74, 11.4], [-0.0, 2.17, 11.68], [-8.99, 3.61, 12.87], [0.0, 0.02, 13.16], [0.0, 2.33, 13.75], [-8.99, 5.49, 13.75], [-8.99, 1.47, 14.34], [0.0, 4.21, 14.64], [-8.99, 5.66, 15.82], [0.0, 2.07, 16.12], [0.0, 4.37, 16.71], [-8.99, 1.21, 16.71], [-8.99, 3.52, 17.3], [0.0, 6.25, 17.6], [-8.99, 1.38, 18.78], [0.0, 4.11, 19.08], [0.0, 0.09, 19.67], [-8.99, 3.26, 19.67], [-8.99, 5.56, 20.26], [0.0, 1.97, 20.56], [-8.99, 3.4, 21.75], [-10.78, 6.16, 22.01], [-10.76, 2.16, 22.65], [-8.98, 5.3, 22.58], [-8.98, 1.27, 23.25], [-0.05, 4.04, 23.49], [-9.02, 5.42, 24.6], [-10.77, 1.92, 24.93], [-0.02, 4.23, 25.57], [-8.96, 0.93, 25.53], [-9.0, 3.34, 26.22], [0.01, 6.11, 26.39], [-7.22, 1.97, 46.72], [-10.08, 3.26, 46.53], [-6.93, 5.13, 46.53], [-10.09, 0.68, 46.53], [-0.04, 1.97, 45.52], [-6.18, 3.85, 44.46], [-9.36, 1.96, 44.46], [-6.17, 0.08, 44.46], [-9.04, 5.13, 44.19], [-0.03, 1.97, 41.62], [-8.31, 0.08, 41.41], [-10.5, 5.15, 41.41], [-8.28, 3.85, 41.4], [-9.03, 5.13, 40.36], [-9.75, 3.86, 39.3], [-7.56, 5.11, 39.3], [-9.78, 0.09, 39.31], [-7.24, 1.97, 39.09], [-9.02, 5.13, 36.53], [-6.51, 3.24, 36.32], [-8.7, 1.99, 36.31], [-6.49, 0.69, 36.31], [-7.23, 1.97, 35.26], [-7.96, 0.7, 34.21], [-5.76, 1.95, 34.21], [-7.98, 3.25, 34.21], [-0.05, 1.97, 34.0], [-7.23, 1.97, 31.44], [-10.06, 3.23, 31.18], [-6.9, 5.18, 31.22], [-10.14, 0.7, 31.18], [-0.06, 1.99, 30.12], [-6.24, 3.87, 29.13], [-9.38, 1.92, 29.07], [-6.1, 0.13, 29.15], [-9.06, 5.16, 29.08], [-1.83, 5.13, 46.72], [-4.69, 0.09, 46.53], [-1.53, 1.97, 46.53], [-4.69, 3.84, 46.53], [-5.44, 5.13, 45.52], [-0.78, 0.69, 44.46], [-3.96, 5.13, 44.46], [-0.78, 3.25, 44.46], [-3.65, 1.97, 44.19], [-5.43, 5.13, 41.62], [-2.91, 3.24, 41.41], [-5.11, 1.99, 41.41], [-2.89, 0.69, 41.4], [-3.64, 1.97, 40.36], [-4.36, 0.7, 39.3], [-2.17, 1.95, 39.3], [-4.38, 3.25, 39.31], [-1.85, 5.13, 39.09], [-3.63, 1.97, 36.53], [-1.12, 0.08, 36.32], [-3.31, 5.15, 36.31], [-1.09, 3.85, 36.31], [-1.84, 5.13, 35.26], [-2.56, 3.86, 34.21], [-0.37, 5.11, 34.21], [-2.59, 0.09, 34.21], [-5.44, 5.13, 34.0], [-1.82, 5.14, 31.44], [-4.64, 0.04, 31.22], [-1.52, 2.04, 31.2], [-4.75, 3.82, 31.22], [-5.43, 5.12, 30.15], [-0.88, 0.74, 29.12], [-3.94, 5.03, 29.14], [-0.76, 3.31, 29.11], [-3.66, 1.96, 29.09]], "largest_force_eV_per_A": 0.061}, "run_times": ["structure search with the learned potential PET-MAD and D3 (198 atoms): 680 s on 16 vCPUs (AMD EPYC).", "r²SCAN+rVV10 potentials and edges of a bulk crystal in our DFT code, 2 runs (6 to 9 atoms): 4 to 5 s each on 16 vCPUs (AMD EPYC).", "HSE06 band edges of a bulk crystal in our DFT code, 2 runs (6 to 9 atoms): 6 to 7 s each on 16 vCPUs (AMD EPYC).", "r²SCAN+rVV10 relaxation of a slab in our DFT code, 3 runs (72 to 198 atoms): 25 to 381 s each on 16 vCPUs (AMD EPYC).", "r²SCAN+rVV10 single point of a slab in our DFT code, 3 runs (72 to 198 atoms): 21 to 195 s each on 16 vCPUs (AMD EPYC, Intel Xeon)."]}